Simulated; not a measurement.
{"formula": "NaCmTe2", "space_group": "R-3m", "property": "magnetic ground state among collinear orders", "method": {"name": "r²SCAN+rVV10", "program": "dft", "known_error": "On compounds of Ce, Yb and the actinides in our tests, it told rightly whether a magnet has a net moment or is an antiferromagnet in 29 of 41, and gave moments to 30 of 43 that have no magnetic order."}, "notes": ["The moments are spins alone, and a site's is that within a sphere whose radius is about 0.4 of its atom's shortest bond.", "The values with spin–orbit coupling rest on a further run, with no atom moved and the spins started along c. All the others leave it out.", "Nearly all the compounds of Cm from which the hull is built are copies of like elements' compounds, so a missing competing phase is likelier than usual.", "The gap in r²SCAN+rVV10 is typically 20 to 30% too narrow, by our tests.", "With spin–orbit coupling a gap in r²SCAN+rVV10 is usually too narrow, so it needn't be nearer the real one than the gap without.", "The nearest spins form triangles, whose three spins can't all be opposed. So a non-collinear order, which this search leaves out, may be lower."], "caution": "Some of these results are doubtful; see the notes after them.", "values": {"magnetic_order": "antiferromagnetic", "kind_of_order_is_decided_in_this_method": true, "net_moment_μB_per_formula_unit": 0.0, "site_moments_μB": {"Cm": [6.84, -6.84]}, "with_spin_orbit": {"sizes_of_spin_moments_μB": {"Cm": 6.68}}, "without_it_on_the_same_k_points": {"sizes_of_spin_moments_μB": {"Cm": 6.84}}, "list_of_orders": [{"order": "the ground state's order (spins opposed in 2/3 of the Cm–Cm pairs at 4.47 Å and 1/3 at 7.86 Å)", "energy_meV_per_magnetic_atom": -4.4}, {"order": "spins opposed in 2/3 of the Cm–Cm pairs at 4.47 Å and 2/3 at 7.86 Å", "energy_meV_per_magnetic_atom": -4.3}, {"order": "spins opposed in none of the Cm–Cm pairs at 4.47 Å and all at 7.86 Å", "energy_meV_per_magnetic_atom": -0.5}, {"order": "parallel spins", "energy_meV_per_magnetic_atom": 0}]}, "structure": {"cell": {"a": 4.471, "c": 22.275}, "sites": [["Na", "3a", 0, 0, 0], ["Cm", "3b", 0, 0, 0.5], ["Te", "6c", 0, 0, 0.2466]], "relaxed_in": "r²SCAN+rVV10", "starting_structure": "a guess, made by putting other elements into another crystal's structure, with its cell estimated from like compounds, by learned potentials and a fit to DFT's volumes"}, "ground_state": {"method": "r²SCAN+rVV10", "program": "dft", "energy_above_hull_meV_per_atom": 0}, "notes_on_the_results": {"notes": ["By their coarse meshes of k-points, the list's energies can be several meV off.", "Spins are opposed in 2/3 of the Cm–Cm pairs at 4.47 Å. The spins form alternating (101) layers, 3.8 Å apart.", "This is the lowest state found from four collinear starts. The list's distances and energies, per Cm, are from rougher runs with fewer k-points, on the structure relaxed from parallel spins. With the full k-points, and relaxed only where that promised a gain, this state lies 4.2 meV per Cm below parallel spins. Relaxing this order promised next to no gain, so its structure is the one to which the parallel start relaxed."]}}